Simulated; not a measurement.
{"formula": "La3Pt13B2", "space_group": "P6/mmm", "property": "Bader charges", "method": {"name": "r²SCAN, with Bader's analysis of the density", "program": "our DFT code", "known_error": "In our tests on over 100 crystals, our DFT code's and VASP's mean charges of an element differed by 0.01 e in the median, and by about 0.3 e at most, in perchlorates, where our DFT code's match a calculation with all the electrons."}, "notes": ["Sites are numbered by element in the order of the structure's list, and are given only where an element's atoms differ by 0.05 e or more.", "A Bader charge is not an oxidation state: in a salt it's usually smaller, and in an alloy it also counts how the atoms share the space.", "Our own script averages the atoms' charges, and gives any maximum of the density on a bond between two like atoms of a non-metal or metalloid to those atoms.", "Electrons between the atoms, as in an electride, count as an atom's unless the density has a maximum there.", "The values leave out spin–orbit coupling."], "structure": {"cell": {"a": 5.474, "c": 12.076}, "sites": [["La", "1a", 0, 0, 0], ["La", "2e", 0, 0, 0.3298], ["Pt", "3g", 0.5, 0, 0.5], ["Pt", "4h", "1/3", "2/3", 0.3169], ["Pt", "6i", 0.5, 0, 0.1274], ["B", "2c", "1/3", "2/3", 0]], "relaxed_in": "r²SCAN", "starting_structure": "a guess, made by putting other elements into another crystal's structure, and relaxing or resizing it with learned potentials"}, "values": {"mean_charges_e": {"La": 1.76, "Pt": -0.45, "B": 0.28}, "charges_of_unlike_sites_e": {"Pt1": -0.37, "Pt2": -0.45, "Pt3": -0.49}, "mean_basin_volumes_Å3": {"La": 19.8, "Pt": 18.6, "B": 6.4}}, "ground_state": {"method": "r²SCAN", "program": "our DFT code", "energy_above_hull_meV_per_atom": 19, "magnetic_order": "none"}, "run_times": {"this_property": ["Our DFT code, r²SCAN single point with Bader charges (18 atoms, 324 k-points): 44 s on 4 vCPUs (AMD EPYC)."]}}